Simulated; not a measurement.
{"material": "Fm-3m Ir(110) on P31c Si₃N₄(10-10)", "family": "metals on semiconductors and insulators", "design": {"substrate": "Si3N4 P31c", "film": "Ir", "fit": 1}, "method": "One abrupt interface between two stoichiometric slabs in vacuum, at 0 K, with the film strained to the substrate. Indices are on the axes of each space group's standard setting. Each crystal was relaxed beforehand in r²SCAN+rVV10 in VASP. The learned potential PET-MAD ranked its faces and endings, and with D3 chose the arrangement, and but for magnetic metals and some other magnets set the film's thinning and inner displacements and each slab's far face, which DFT holds as they are. r²SCAN+rVV10 in our DFT code (PAW, 480 eV, dipole correction) relaxed up to 6 Å on each side of the interface, and the same atoms of each slab alone, for up to three pairs of endings. The values are those of the pair with the highest work of separation less the cost of its two cuts, which is the potential's less what the bare slabs gain in DFT. Band edges are those of the unstrained bulk crystals in HSE06, plus any spin–orbit shift from r²SCAN in VASP, lined up by the atoms' potentials in each slab's middle, and followed to the interface along any field there.", "check_against_measurements": {"summary": "The barriers were compared with published measurements on 249 pairs, whatever face was measured and with a pair's two barriers related by its measured gap, and were 0.45 eV off for electrons and 0.53 for holes (root mean square), with the largest misses on wide gaps. Their differences between two substrates under one metal beat predicting none, though for electrons only narrowly without the gaps of over 5 eV, but those between two metals on one substrate didn't: they were 0.44 eV off against 0.38, though 70% of those measured at 0.2 eV or more had the right sign. The works were compared with those of 62 pairs, mostly from liquid drops on ceramics or glass and then raised by 28% (the median by which the solid metals' calculated surface energies exceed their liquids' measured surface tensions), and were 0.76 J/m² too high on average, most of all on nitrides, SiC and diamond, and their differences were worse than predicting none (1.04 against 0.54 J/m²). The dipole is unchecked. Where two metals' barriers were calculated to differ by 0.65 eV or more, the measured difference was typically a third of that, so a ranking of metals is the calculation's, and may not hold in real contacts. The 25 electron barriers that were calculated at 0.6 eV or less, with 1.5 eV or more for holes, were 0.5 eV too low on average. About a fifth of the library was added after this comparison: most of its magnets, ordered alloys and semimetals, every crystal of over 24 atoms, and those with Pr, Nd or a noble gas. Eleven electron barriers with those metals, seven of them Cr's, were then 0.77 eV off, or 0.43 without Cr on BN, which was 2.2 eV too low. Three more were stopped unfinished.", "properties": {"electron barrier": {"bar": "missed, with an error in a change of substrate of 0.63 eV, against a bar of 0.40 and 1.31 for predicting no change", "least_change_taken_as_resolved": "0.65 eV"}, "hole barrier": {"bar": "missed, with an error in a change of substrate of 0.80 eV, against a bar of 0.40 and 1.71 for predicting no change", "least_change_taken_as_resolved": "0.8 eV"}}, "failed": {"a barrier's change between two metals on one substrate": "an error of 0.44 eV, against a bar of 0.40 and 0.38 for predicting no change", "work of separation": "an error in a change of 1.04 J/m², against a bar of 0.45 and 0.54 for predicting no change"}}, "known_limit": "Against measurements of liquid metals on crystals with a gap, this method's works of separation did worse than predicting no change. They are those of ideal, clean faces, and can be many times the measured ones, above all on diamond, SiC and nitrides.", "warnings": ["Only those faces of Si₃N₄ that have small cells were tried, so it may have one of lower energy.", "Nothing tests how far the two crystals would react in time, or whether this interface could be grown. Other faces, endings or oxygen contents can give very different values."], "caution": "Some of these results are doubtful; see the notes after them.", "substrate": {"formula": "Si3N4", "space_group": "P31c", "lattice_lengths_A": [7.744, 7.744, 5.614], "face": "(10-10)", "cells_in_the_ending": 1, "outer_planes_before_relaxing": "Si, SiN at 0.7 Å, N₄ at 1.2 Å, Si at 1.7 Å (the cut goes through a plane of Si₂, and leaves it partly filled, with Si)", "on_the_relaxed_bare_face": "each element's outermost atom lies at a depth of 0.0 Å for N and 0.4 Å for Si", "hse06_gap_eV": 6.14, "r2scan_rvv10_gap_without_spin_orbit_coupling_eV": 5.31, "spin_orbit_coupling_included": false, "bare_ionisation_energy_eV": 8.05, "bare_electron_affinity_eV": 1.91}, "film": {"formula": "Ir", "space_group": "Fm-3m", "lattice_lengths_A": [3.833, 3.833, 3.833], "face": "(110)", "cells_in_the_ending": 1, "outer_planes_before_relaxing": "Ir, Ir at 1.4 Å, Ir at 2.7 Å", "note": "The lattice lengths are the unstrained crystal's, and the bare levels the strained film's.", "bare_work_function_eV": 4.9}, "fit": "4 cells of Ir(110) on 1 of Si₃N₄(10-10), with [1-10] along [0001], in 43.5 Å² and 120 atoms; the film is strained by +3.6% and +1.0% in the plane and −0.8% along its normal", "values": {"electron_barrier_eV": 4.16, "hole_barrier_eV": 1.99, "work_of_separation_J_per_m2": 3.06, "shortest_distance_across_A": 2.06, "interface_dipole_eV": -1.16}, "standard_errors": {}, "definitions": {"electron_barrier_eV": "The substrate's conduction edge less the Fermi level.", "hole_barrier_eV": "The Fermi level less the substrate's valence edge.", "work_of_separation_J_per_m2": "The energy to part the interface into two relaxed slabs, with the film still strained.", "shortest_distance_across_A": "The shortest distance between an atom of the substrate and one of the film.", "interface_dipole_eV": "How far joining raises the film's levels against the substrate's, from where a common vacuum level puts them."}, "search": ["the learned potential PET-MAD, with D3's dispersion, relaxed 32 placings of 2 pairs of endings, and has a work of separation of 2.77 J/m² for this one", "Si₃N₄ ends, before relaxing and in one cell of its face, in Si, SiN at 0.7 Å, N₄ at 1.2 Å, Si at 1.7 Å (the cut goes through a plane of Si₂, and leaves it partly filled, with Si)"], "other_endings": ["in the same DFT with Si₃N₄ ending in N₂, Si₂N at 0.5 Å, Si at 1.1 Å, Si at 1.7 Å (the cut goes through a plane of N₄, and leaves it partly filled, with N₂), which ranks 0.56 J/m² behind: electron barrier 4.36 eV, hole barrier 1.78 eV, dipole −1.75 eV and work of separation 2.73 J/m², with a bare ionisation energy of 8.44 eV for Si₃N₄ and Ir–N nearest across (its joined cell's furthest atom, of N, moved 0.33 Å; less sure, for a rearranged bare slab)"], "bonding": "shortest distance across 2.06 Å (Ir–N, the film's atom first); contacts within 1.17 times their covalent radii and 0.7 Å of both atoms' shortest: Ir–N 11.5 per nm² at 2.06–2.26 Å, Ir–Si 18.4 per nm² at 2.31–2.83 Å", "structure": {"cell_A": [[5.614, 0.0, 0.0], [0.0, 7.744, 0.0], [0.0, 0.0, 44.8]], "symbols": "Si Si N N N N N Si Si Si Si N N N N N N Si Si Si Si N N N N N Si Si Si Si N N N N N Si Si Si Si N N N N N N Si Si Si Si N N N N N Si Si Si Si N N N N N Si Si Si Si N N N N N N Si Si Si Si N N N N N Si Si Ir Ir Ir Ir Ir Ir Ir Ir Ir Ir Ir Ir Ir Ir Ir Ir Ir Ir Ir Ir Ir Ir Ir Ir Ir Ir Ir Ir Ir Ir Ir Ir Ir Ir Ir Ir", "substrate_atoms": 84, "positions_from_the_learned_potential_A": [[5.57, 0.75, 6.99], [2.64, 2.34, 7.62], [1.6, 1.05, 7.13], [4.28, 1.63, 7.46], [2.19, 3.83, 7.27], [0.08, 6.88, 7.48], [2.95, 6.31, 7.84], [1.68, 7.31, 8.09], [4.45, 6.42, 8.6], [4.41, 1.58, 9.28], [2.66, 4.72, 8.58], [4.35, 4.86, 9.28], [2.89, 2.3, 9.43], [1.59, 7.73, 9.76], [4.46, 7.7, 9.78], [0.17, 2.43, 9.77], [1.47, 4.97, 9.9], [5.58, 4.11, 10.21], [1.6, 1.61, 10.3], [1.62, 6.41, 10.85], [4.44, 7.4, 11.45], [0.22, 6.51, 11.87], [3.02, 6.5, 11.85], [5.3, 3.87, 11.94], [1.53, 1.69, 12.02], [4.34, 1.16, 12.32], [5.61, 2.3, 12.59], [5.61, 5.22, 12.98], [2.81, 1.35, 13.14], [2.81, 6.17, 13.53], [1.53, 5.03, 13.8], [4.34, 5.56, 14.1], [2.49, 7.74, 14.18], [0.22, 2.66, 14.28], [3.02, 2.63, 14.3], [1.64, 3.56, 14.71], [4.45, 2.56, 15.29], [4.45, 5.5, 15.83], [2.81, 0.22, 15.86], [4.34, 1.03, 16.11], [3.02, 6.32, 16.39], [1.64, 3.87, 16.41], [4.45, 3.87, 16.41], [0.22, 6.32, 16.43], [1.53, 1.03, 16.72], [5.61, 0.22, 16.96], [1.64, 5.5, 16.99], [1.64, 2.56, 17.53], [4.45, 3.56, 18.11], [0.22, 2.63, 18.53], [3.02, 2.66, 18.55], [5.3, 0.0, 18.65], [1.53, 5.56, 18.72], [4.34, 5.03, 19.03], [5.61, 6.17, 19.3], [5.61, 1.35, 19.68], [2.81, 5.22, 19.85], [2.81, 2.3, 20.23], [1.53, 1.16, 20.5], [4.33, 1.7, 20.79], [2.49, 3.89, 20.9], [0.25, 6.5, 20.98], [3.05, 6.49, 20.99], [1.66, 7.41, 21.41], [4.47, 6.43, 21.99], [4.44, 1.67, 22.51], [2.79, 4.14, 22.6], [4.32, 4.95, 22.91], [3.01, 2.48, 23.07], [1.7, 7.74, 23.09], [4.51, 0.03, 23.05], [0.19, 2.54, 23.08], [1.53, 4.94, 23.55], [5.61, 4.15, 23.78], [1.6, 1.64, 23.54], [1.74, 6.5, 24.37], [4.51, 7.41, 24.74], [0.38, 6.81, 25.32], [3.16, 6.58, 25.32], [5.27, 3.84, 25.52], [1.48, 1.76, 25.24], [4.25, 1.25, 25.47], [0.01, 2.19, 26.04], [2.86, 2.1, 26.16], [0.88, 3.93, 37.81], [2.29, 2.0, 36.65], [0.88, 3.94, 35.25], [2.29, 2.0, 33.88], [0.88, 3.93, 32.57], [2.27, 2.0, 31.26], [0.87, 3.9, 29.87], [2.26, 2.0, 28.48], [0.92, 4.13, 27.26], [0.88, 0.06, 37.81], [2.29, 5.87, 36.65], [0.88, 0.06, 35.25], [2.29, 5.87, 33.88], [0.88, 0.06, 32.57], [2.28, 5.88, 31.22], [0.91, 0.12, 29.84], [2.36, 5.84, 28.56], [0.75, 7.61, 27.2], [3.69, 3.93, 37.81], [5.1, 2.0, 36.65], [3.69, 3.94, 35.25], [5.09, 2.0, 33.88], [3.69, 3.93, 32.57], [5.08, 1.99, 31.25], [3.71, 3.91, 29.82], [5.12, 1.98, 28.42], [3.75, 4.02, 27.09], [3.69, 0.06, 37.81], [5.1, 5.87, 36.65], [3.69, 0.06, 35.25], [5.09, 5.87, 33.88], [3.69, 0.06, 32.57], [5.09, 5.88, 31.23], [3.7, 0.11, 29.83], [5.1, 5.89, 28.6], [3.52, 7.67, 27.16]], "relaxed_positions_A": [[5.57, 0.75, 6.99], [2.64, 2.34, 7.62], [1.6, 1.05, 7.13], [4.28, 1.63, 7.46], [2.19, 3.83, 7.27], [0.08, 6.88, 7.48], [2.95, 6.31, 7.84], [1.68, 7.31, 8.09], [4.45, 6.42, 8.6], [4.41, 1.58, 9.28], [2.66, 4.72, 8.58], [4.35, 4.86, 9.28], [2.89, 2.3, 9.43], [1.59, 7.73, 9.76], [4.46, 7.7, 9.78], [0.17, 2.43, 9.77], [1.47, 4.97, 9.9], [5.58, 4.11, 10.21], [1.6, 1.61, 10.3], [1.62, 6.41, 10.85], [4.44, 7.4, 11.45], [0.22, 6.51, 11.87], [3.02, 6.5, 11.85], [5.3, 3.87, 11.94], [1.53, 1.69, 12.02], [4.34, 1.16, 12.32], [5.61, 2.3, 12.59], [5.61, 5.22, 12.98], [2.81, 1.35, 13.14], [2.81, 6.17, 13.53], [1.53, 5.03, 13.8], [4.34, 5.56, 14.1], [2.49, 7.74, 14.18], [0.22, 2.66, 14.28], [3.02, 2.63, 14.3], [1.64, 3.56, 14.71], [4.45, 2.56, 15.29], [4.45, 5.5, 15.83], [2.81, 0.22, 15.86], [4.34, 1.03, 16.11], [3.02, 6.32, 16.39], [1.64, 3.87, 16.41], [4.45, 3.87, 16.41], [0.22, 6.32, 16.43], [1.53, 1.03, 16.72], [5.61, 0.22, 16.96], [1.64, 5.5, 16.99], [1.64, 2.56, 17.53], [4.45, 3.56, 18.11], [0.22, 2.63, 18.53], [3.02, 2.66, 18.55], [5.3, 0.0, 18.65], [1.53, 5.56, 18.72], [4.34, 5.03, 19.03], [5.61, 6.17, 19.3], [5.61, 1.35, 19.68], [2.81, 5.22, 19.85], [2.81, 2.3, 20.23], [1.53, 1.16, 20.5], [4.33, 1.69, 20.79], [2.5, 3.89, 20.91], [0.24, 6.51, 20.98], [3.05, 6.49, 21.0], [1.66, 7.41, 21.42], [4.47, 6.44, 21.99], [4.44, 1.67, 22.52], [2.79, 4.14, 22.61], [4.32, 4.95, 22.92], [3.01, 2.48, 23.08], [1.7, 7.74, 23.1], [4.51, 0.03, 23.06], [0.19, 2.54, 23.09], [1.54, 4.94, 23.56], [5.61, 4.15, 23.79], [1.59, 1.64, 23.56], [1.75, 6.5, 24.39], [4.5, 7.43, 24.75], [0.38, 6.85, 25.34], [3.17, 6.58, 25.35], [5.26, 3.85, 25.53], [1.47, 1.75, 25.27], [4.22, 1.26, 25.52], [-0.01, 2.2, 26.06], [2.83, 2.13, 26.21], [0.88, 3.93, 37.82], [2.29, 1.99, 36.66], [0.88, 3.93, 35.26], [2.28, 1.99, 33.9], [0.88, 3.93, 32.58], [2.28, 1.98, 31.27], [0.88, 3.89, 29.89], [2.25, 1.98, 28.51], [0.89, 4.11, 27.28], [0.88, 0.06, 37.82], [2.29, 5.86, 36.66], [0.88, 0.06, 35.26], [2.28, 5.86, 33.9], [0.88, 0.06, 32.58], [2.28, 5.87, 31.24], [0.89, 0.1, 29.85], [2.33, 5.84, 28.58], [0.76, 7.6, 27.22], [3.69, 3.93, 37.82], [5.1, 1.99, 36.66], [3.69, 3.93, 35.26], [5.09, 1.99, 33.9], [3.69, 3.93, 32.58], [5.08, 1.99, 31.26], [3.69, 3.91, 29.84], [5.11, 1.99, 28.46], [3.74, 4.08, 27.05], [3.69, 0.06, 37.82], [5.1, 5.86, 36.66], [3.69, 0.06, 35.26], [5.09, 5.86, 33.9], [3.69, 0.06, 32.58], [5.09, 5.87, 31.26], [3.69, 0.09, 29.86], [5.12, 5.88, 28.65], [3.57, 7.66, 27.21]], "largest_force_eV_per_A": 0.027}, "notes_on_the_results": {"warnings": ["Alone, the slab of Si₃N₄ has states deep in its gap, as a face that isn't fully reconstructed does. Its bare levels, the dipole and the work may therefore be far from a real surface's, and so may the line-up where the crystals hardly bond.", "Alone, the slab of Si₃N₄ has rearranged, moving an atom of Si by 2.0 Å. Its bare levels are that slab's, and the work is measured against it."]}, "run_times": ["structure search with the learned potential PET-MAD and D3 (120 atoms): 414 s on 16 vCPUs (AMD EPYC).", "r²SCAN+rVV10 potentials and edges of a bulk crystal in our DFT code (28 atoms): 8 s on 16 vCPUs (AMD EPYC).", "HSE06 band edges of a bulk crystal in our DFT code (28 atoms): 12 s on 16 vCPUs (AMD EPYC).", "r²SCAN+rVV10 relaxation of a slab in our DFT code, 5 runs (36 to 120 atoms): 22 to 405 s each on 16 vCPUs (AMD EPYC).", "r²SCAN+rVV10 single point of a slab in our DFT code, 5 runs (36 to 120 atoms): 13 to 198 s each on 16 vCPUs (AMD EPYC, Intel Xeon)."]}